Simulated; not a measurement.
{"title": "Diffusion of Na through Ni₂Si, as an interstitial", "series": ["Guests in Ni₂Si, between the sites", "Na in silicides, between the sites"], "method": "Plane-wave PAW DFT in our DFT code, in a neutral periodic cell of the ideal crystal, of fixed size, at 0 K, with no zero-point energy or spin–orbit coupling. The learned potential PET-OMat-S 1.0 proposed starting structures, and gives none of the values. r²SCAN relaxed them with quicker settings: a 2×2×2 k-mesh, a smearing of 0.2 eV, coarser grids, larger cores for a host's late metals, and plane waves that fade out around 390 eV. r²SCAN's energies are single points at those structures, on a 7×7×6 mesh (interpolated from a coarser one) with that cutoff at 510 eV and a search for lower electronic and magnetic states, and are extrapolated from a smearing of 0.1 eV to none. PBEsol, RPBE and optB86b-vdW gave single points on the coarse mesh, with spin only where r²SCAN has moments and with those structures stretched to each one's own lattice, and take r²SCAN's correction for the mesh.", "search": "The potential found 41 forms and tried 197 paths between them. r²SCAN then made 66 relaxations, screened the saddles that could matter by single points, and made 51 climbing-image elastic bands, from bent starts. No saddle's vibrations were calculated. The search lets the guest push out a host atom that stays near, but adds no other defect to the ideal crystal. This is diffusion through the perfect lattice, while in a real film grain boundaries are often much faster.", "definitions": "The migration barrier is the highest saddle of the lowest path found on which the guest can travel without end, over the defect's lowest form. The highest saddle over the guest's own element is the solution energy plus the barrier. The guest comes from body-centred cubic Na. A relaxation volume is by how much the defect would swell the crystal at a fixed shape (which the bulk modulus also assumes), and directions are on the conventional cell's three axes.", "known_errors": "Interstitials' barriers in compounds haven't been checked against measurements. In tests, a final mesh 1.6 times as dense moved 9 barriers by 0.01 eV on average (0.4% of their size, and 0.03 eV at most), and 21 vacancies' formation energies by 0.03 eV on average (1.4% of their size, and 0.13 eV at most). Cells of twice the size moved 14 barriers by 0.09 eV on average (3.0% of their size, and 0.39 eV at most), and 12 vacancies' formation energies by 0.07 eV on average (2.3% of their size, and 0.29 eV at most). VASP in our DFT code's place moved 7 barriers by 0.01 eV on average (0.3% of their size, and 0.02 eV at most), and 4 vacancies' formation energies by 0.01 eV on average (0.3% of their size, and 0.02 eV at most). The search can miss a lower path or form. Of 53 routes that a test searched again, twice as hard and with other potentials, 4 ended with a saddle or a resting form over 0.1 eV lower, and 2 with one that much higher, by up to 23% of the barrier. ", "doubts": ["Some of these results are doubtful; see the notes after them."], "host": {"name": "Ni₂Si", "structure": "Co₂Si type", "space_group": "Pnma (62)", "r²SCAN lattice constants, Å": [4.93, 3.698, 7.01], "r²SCAN bulk modulus, GPa": 219, "supercell": "96 sites, at least 10.19 Å from their images", "formation energy, eV per atom": {"r²SCAN": -0.53, "PBEsol": -0.62, "RPBE": -0.51, "optB86b-vdW": -0.54}, "r²SCAN mean Bader charges, e": {"Ni": -0.28, "Si": 0.56}, "r²SCAN chemical potentials, in eV from the pure elements'": {"Ni-rich": {"Ni": 0.0, "Si": -1.58}, "Si-rich": {"Ni": -0.79, "Si": 0.0}}}, "values": {"migration barrier, eV": {"r²SCAN": 1.4, "PBEsol": 1.28, "RPBE": 1.28, "optB86b-vdW": 1.26}, "solution energy, eV": {"r²SCAN": 5.33, "PBEsol": 5.64, "RPBE": 4.93, "optB86b-vdW": 5.04}, "highest saddle over the guest's own element, eV": {"r²SCAN": 6.73, "PBEsol": 6.92, "RPBE": 6.21, "optB86b-vdW": 6.3}, "directions": "That barrier is for travel along [0 1 0] or any equivalent.", "migration barrier in all three dimensions, eV": {"r²SCAN": 1.9, "PBEsol": 1.7, "RPBE": 1.73, "optB86b-vdW": 1.71}, "agreement": "r²SCAN, PBEsol, RPBE and optB86b-vdW put the migration barrier from 1.26 to 1.40 eV, a spread of 10% of r²SCAN's value."}, "rates": {"about": "Each is log₁₀ of a rate in s⁻¹, as ν exp(−E/kT) with that functional's energy. ν is 3 THz, the frequency in a sine-shaped well of the limiting hop's r²SCAN height, length and mass. That leaves out the entropy and the number of equivalent hops, which can add two or more decades, and an error of 0.1 eV is 0.75 decades at 400 °C.", "one interstitial's passages over the highest saddle": {"100 °C": {"r²SCAN": -6.5, "PBEsol": -4.7, "RPBE": -4.8, "optB86b-vdW": -4.5}, "400 °C": {"r²SCAN": 2.0, "PBEsol": 2.9, "RPBE": 2.9, "optB86b-vdW": 3.0}, "800 °C": {"r²SCAN": 5.9, "PBEsol": 6.5, "RPBE": 6.5, "optB86b-vdW": 6.6}}}, "the lowest form, in r²SCAN": {"form": "The guest is on a site of Ni, 0.15 Å from its centre. Empty or shared site: Ni (3.3 Å from the guest). An atom of Ni (2.7 Å from the guest) lies off the sites, 2.07 Å from an atom of Si. An atom of Ni (3.9 Å from the guest) lies off the sites, 2.05 Å from an atom of Si.", "guest's nearest atoms' distances, Å": {"Si": [2.55, 2.58, 2.65, 2.66, 2.67], "Ni": [2.63, 2.64, 2.65, 2.67, 2.7, 2.7, 2.72, 2.74, 2.79, 3.14]}, "guest's Bader charge, e": 0.76, "guest's Bader volume, Å³": 6.1, "guest's moment, μB": 0.0, "relaxation volume, Å³": 26.3, "atoms around the guest (x y z from it, Å)": "Si 1.58 -1.94 0.48; Si 1.54 1.96 0.67; Ni -2.52 0.01 -0.76; Ni -0.67 0.04 -2.55; Si -1.29 -1.85 -1.38; Ni -1.61 1.87 0.98; Si -1.28 1.91 -1.34; Si -1.33 -0.19 2.31; Ni -1.63 -1.91 0.92; Ni 2.56 0.03 -0.83; Ni 0.47 0.81 2.53; Ni 1.05 1.88 -1.67; Ni 1.04 -1.82 -1.76; Ni 2.29 -0.12 1.60; Ni 0.46 -1.75 2.57; Si 1.55 0.03 -2.99"}, "the highest saddle, in r²SCAN": {"on a hop in which": "an atom of Ni moves 1.23 Å and the guest moves 1.18 Å", "guest's nearest atoms' distances, Å": {"Ni": [2.22, 2.22, 2.54, 2.56, 2.86, 2.88], "Si": [2.41, 2.41]}, "guest's Bader charge, e": 0.73, "guest's Bader volume, Å³": 6.1, "guest's moment, μB": 0.0, "relaxation volume, Å³": 26.7, "atoms around the guest (x y z from it, Å)": "Ni -1.66 1.29 -0.71; Ni 1.67 -1.31 0.66; Si -2.03 -1.06 0.75; Si 2.04 1.02 -0.78; Ni -0.25 1.13 2.26; Ni 0.27 -1.15 -2.27; Ni 0.89 2.69 0.34; Ni -0.86 -2.72 -0.38; Ni 2.29 0.93 1.50; Ni -2.27 -0.96 -1.54; Si 0.87 -0.84 2.73; Si -0.85 0.82 -2.77; Ni -2.70 0.94 1.46; Si -1.36 2.79 0.88; Ni 2.73 -0.97 -1.50; Si 1.39 -2.82 -0.92; Ni -0.16 -2.77 2.01; Ni 0.18 2.75 -2.05"}, "path": {"about": "Energies here are r²SCAN's with the quicker settings, over form A, which is the lowest with the final ones. These hops can be repeated without end, and each round advances the guest by 1.85 Å along [0 1 0] on average.", "forms": {"A": {"energy, eV": 0.0, "form": "The guest is on a site of Ni, 0.15 Å from its centre. Empty or shared site: Ni (3.3 Å from the guest). An atom of Ni (2.7 Å from the guest) lies off the sites, 2.07 Å from an atom of Si. An atom of Ni (3.9 Å from the guest) lies off the sites, 2.05 Å from an atom of Si."}, "B": {"energy, eV": 0.67, "form": "The guest is on a site of Ni, 0.37 Å from its centre. Empty or shared sites: Ni (2.9 Å from the guest), Si (4.9 Å from the guest). An atom of Ni (2.2 Å from the guest) lies off the sites, 2.07 Å from an atom of Si. An atom of Ni (3.8 Å from the guest) lies off the sites, 2.07 Å from an atom of Si. An atom of Si (5.4 Å from the guest) lies off the sites, 2.07 Å from an atom of Ni."}, "C": {"energy, eV": 1.38, "form": "The guest lies off the sites, 1.17 Å from the nearest. Empty or shared site: Ni (1.2 Å from the guest). An atom of Ni (2.2 Å from the guest) lies off the sites, 2.13 Å from an atom of Si."}, "D": {"energy, eV": 1.22, "form": "The guest is on a site of Ni, 0.49 Å from its centre. Empty or shared site: Ni (3.0 Å from the guest). An atom of Ni (2.2 Å from the guest) lies off the sites, 2.07 Å from an atom of Si. An atom of Ni (3.7 Å from the guest) lies off the sites, 2.05 Å from an atom of Si."}}, "hops": [{"from": "A", "to": "B", "in which": "an atom of Ni moves 1.25 Å", "top, eV": 0.71}, {"from": "B", "to": "C", "in which": "the guest moves 1.51 Å and an atom of Ni moves 1.44 Å", "top, eV": 1.4}, {"from": "C", "to": "D", "in which": "an atom of Ni moves 1.23 Å and the guest moves 1.18 Å", "top, eV": 1.44}, {"from": "D", "to": "C", "in which": "the guest moves 0.83 Å, an atom of Ni moves 0.72 Å and an atom of Ni moves 0.71 Å", "top, eV": 1.38}, {"from": "C", "to": "B", "in which": "the guest moves 1.51 Å and an atom of Ni moves 1.44 Å", "top, eV": 1.4}, {"from": "B", "to": "A", "in which": "an atom of Ni moves 1.25 Å", "top, eV": 0.71}]}, "notes_on_the_results": {"doubts": ["With the lowest interstitial the whole cell distorts (its far half by 0.10 Å), so that energy may depend much on the cell's size."]}, "run_times": ["r²SCAN relaxation of the perfect supercell, in our DFT code (96 atoms): 31 s on 16 vCPUs (AMD EPYC).", "r²SCAN single points at the full cutoff, on the fine mesh with a search for lower electronic states, and on the coarse mesh, in our DFT code, 8 runs (96 to 97 atoms): 29 to 36 s each on one H100.", "single points in PBEsol, RPBE, optB86b-vdW, in our DFT code, 2 runs (96 to 97 atoms): 16 to 40 s each on one H100.", "relaxations of a reference crystal or molecule in each functional, in our DFT code, 8 runs (1 to 12 atoms): 6 to 52 s each on 8 vCPUs (AMD EPYC).", "a search for forms and paths with the learned potential PET-OMat-S 1.0, which only proposes structures (97 atoms): 1,664 s on 8 vCPUs (Intel Xeon).", "a stretch of the search for the lowest path, which is many r²SCAN relaxations and elastic bands, in our DFT code (97 atoms): 937 s on one H100."]}